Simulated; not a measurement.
{"material": "amorphous Si₄₃Ta₃₉Mg₁₈ oxide", "family": "silicate, aluminate and oxynitride glasses", "design": {"Al": 0, "Mg": 18, "Sr": 0, "La": 0, "Y": 0, "Sc": 0, "Ta": 39, "Ti": 0, "nitrogen": 0}, "nominal_atomic_percent": {"Si": 14.26, "Ta": 12.94, "Mg": 5.97, "O": 66.83}, "method": "One small cell of this glass, which a learned potential quenched from the melt. r²SCAN in the DFT code relaxed the atoms without spin, in a cell whose volume the potential had set, and HSE06 was run on the result. A gap lies between a cell's highest filled and lowest empty levels at Γ, so tail and defect states count. The formation energy is from the elements' crystals and O₂ and N₂ molecules, with no correction. The quench is many orders of magnitude faster than any real melt's, and the glass has no hydrogen or pores, so a deposited film may be denser or lighter. This composition may crystallise or unmix when it is really melted.", "check_against_measurements": "None of these values has been checked against measurements.", "atoms_in_the_cell": {"Mg": 5, "O": 52, "Si": 11, "Ta": 10}, "shows_crystalline_order": false, "formation_energy_ev_per_atom": -2.929, "r2scan_gap_ev": 3.648, "hse06_gap_ev": 4.798, "relaxation": {"converged": true, "steps": 10, "energy_change_ev": -0.389, "largest_force_left_ev_per_angstrom": 0.029}, "structure_from_the_learned_potential": {"cubic_cell_side_angstrom": 10.412, "positions_angstrom": {"Mg": [[5.605, 2.567, 5.543], [9.077, 7.358, 9.955], [0.792, 8.134, 7.57], [8.659, 9.251, 2.074], [6.829, 8.995, 4.405]], "O": [[9.816, 9.761, 7.419], [2.993, 4.087, 7.715], [2.484, 3.235, 2.707], [1.85, 5.043, 9.856], [5.518, 7.418, 4.145], [4.397, 9.803, 4.95], [5.704, 0.05, 0.016], [6.056, 4.629, 5.795], [1.647, 6.214, 1.689], [3.945, 1.824, 6.49], [9.443, 6.532, 1.362], [2.23, 0.951, 1.448], [0.278, 3.25, 0.411], [1.079, 6.014, 7.444], [4.559, 2.342, 1.438], [8.398, 2.494, 1.306], [4.549, 5.027, 2.335], [9.733, 5.472, 9.439], [10.299, 3.399, 7.228], [8.793, 1.762, 8.7], [5.519, 3.276, 7.834], [2.174, 0.993, 4.105], [0.955, 8.795, 1.9], [0.573, 8.335, 9.586], [7.728, 8.687, 5.996], [8.242, 2.683, 3.9], [2.308, 8.882, 6.166], [4.847, 3.313, 3.966], [7.402, 9.448, 8.504], [8.011, 0.029, 3.501], [3.021, 9.741, 10.211], [7.233, 5.343, 3.476], [2.797, 7.939, 3.508], [7.86, 4.551, 7.731], [9.782, 4.461, 2.594], [3.273, 6.714, 8.52], [5.353, 8.099, 9.48], [0.745, 0.902, 9.436], [3.731, 1.894, 9.144], [8.177, 7.834, 3.365], [0.126, 1.965, 2.823], [9.257, 5.634, 5.479], [1.541, 1.015, 6.899], [9.092, 7.371, 7.857], [5.708, 5.877, 8.214], [7.652, 8.556, 0.461], [0.362, 7.01, 3.808], [9.423, 1.22, 5.589], [3.796, 5.94, 5.153], [9.724, 0.069, 0.872], [4.796, 7.967, 6.863], [6.779, 1.144, 5.503]], "Si": [[4.1, 3.465, 2.537], [6.308, 4.653, 7.395], [4.798, 7.208, 8.269], [1.467, 7.461, 2.717], [3.952, 2.801, 7.818], [2.305, 5.422, 8.381], [6.546, 9.141, 9.854], [9.216, 2.937, 2.66], [8.427, 8.827, 7.363], [8.087, 1.19, 4.613], [1.72, 1.8, 2.757]], "Ta": [[0.329, 5.184, 0.659], [5.43, 5.441, 4.04], [9.61, 5.193, 7.297], [4.017, 0.899, 0.261], [2.882, 0.315, 5.685], [9.605, 1.767, 10.38], [10.142, 1.391, 7.282], [9.011, 6.211, 3.529], [3.827, 7.843, 5.152], [1.131, 9.747, 0.219]]}}, "structure_relaxed_by_dft": {"cubic_cell_side_angstrom": 10.412, "positions_angstrom": {"Mg": [[5.624, 2.591, 5.616], [9.075, 7.34, 9.964], [0.721, 8.148, 7.52], [8.522, 9.418, 2.021], [6.833, 8.996, 4.404]], "O": [[9.755, 9.754, 7.419], [2.985, 4.125, 7.698], [2.525, 3.218, 2.796], [1.858, 5.003, 9.876], [5.514, 7.447, 4.143], [4.403, 9.82, 4.953], [5.696, 0.077, 10.409], [6.162, 4.635, 5.774], [1.607, 6.111, 1.768], [3.924, 1.832, 6.504], [9.469, 6.573, 1.417], [2.273, 0.979, 1.429], [0.323, 3.168, 0.374], [1.049, 6.029, 7.481], [4.575, 2.36, 1.473], [8.441, 2.347, 1.345], [4.537, 5.039, 2.398], [9.724, 5.468, 9.554], [10.266, 3.383, 7.218], [8.777, 1.733, 8.712], [5.506, 3.307, 7.776], [2.187, 0.916, 4.075], [1.151, 8.73, 1.832], [0.588, 8.339, 9.542], [7.762, 8.614, 5.944], [8.272, 2.694, 3.937], [2.264, 8.929, 6.137], [4.925, 3.322, 3.997], [7.308, 9.442, 8.422], [7.913, 0.075, 3.527], [3.043, 9.823, 10.129], [7.236, 5.42, 3.456], [2.776, 7.803, 3.592], [7.867, 4.581, 7.777], [9.73, 4.427, 2.492], [3.261, 6.706, 8.57], [5.341, 8.077, 9.531], [0.707, 0.844, 9.373], [3.709, 1.99, 9.169], [8.122, 7.902, 3.22], [0.166, 1.962, 2.847], [9.292, 5.587, 5.474], [1.528, 1.016, 6.881], [9.043, 7.368, 7.896], [5.709, 5.921, 8.161], [7.658, 8.62, 0.403], [0.296, 7.088, 3.813], [9.431, 1.185, 5.593], [3.883, 5.934, 5.242], [9.804, 0.02, 0.891], [4.717, 8.025, 6.918], [6.812, 1.19, 5.608]], "Si": [[4.128, 3.466, 2.596], [6.331, 4.686, 7.382], [4.764, 7.221, 8.296], [1.469, 7.401, 2.738], [3.937, 2.84, 7.805], [2.277, 5.434, 8.405], [6.523, 9.156, 9.808], [9.23, 2.89, 2.672], [8.379, 8.797, 7.349], [8.061, 1.222, 4.652], [1.758, 1.79, 2.76]], "Ta": [[0.342, 5.097, 0.662], [5.47, 5.44, 4.068], [9.604, 5.165, 7.219], [4.026, 0.954, 0.256], [2.889, 0.29, 5.673], [9.622, 1.722, 10.362], [10.148, 1.338, 7.288], [8.998, 6.318, 3.322], [3.862, 7.811, 5.169], [1.165, 9.706, 0.192]]}}, "run_times": ["a learned potential's quench at 7 K/ps in LAMMPS, 4 melts to a run, 4 runs (401 atoms): 4,552 to 4,653 s each on 4 vCPUs (AMD EPYC).", "a learned potential's quench of 6 small cells in LAMMPS (78 atoms): 171 s on 4 vCPUs (AMD EPYC).", "r²SCAN relaxation, 6 runs (78 to 79 atoms): 63 to 105 s each on 16 vCPUs (AMD EPYC, Intel Xeon).", "r²SCAN single point, 6 runs (78 to 79 atoms): 7 to 27 s each on 16 vCPUs (AMD EPYC, Intel Xeon).", "HSE06 single point, 6 runs (78 to 79 atoms): 16 to 31 s each on 16 vCPUs (AMD EPYC, Intel Xeon)."]}